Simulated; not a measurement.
{"material": "Ia-3 Dy₂O₃(110) on Pnma LaYO₃(100)", "family": "junctions of semiconductors and insulators", "design": {"substrate": "LaYO3", "film": "Dy2O3", "fit": 1}, "method": "One abrupt interface between two stoichiometric slabs in vacuum, at 0 K, with the film strained to the substrate. Indices are on the axes of each space group's standard setting. Each crystal was relaxed beforehand in r²SCAN+rVV10 in VASP. The learned potential PET-MAD ranked its faces and endings, and with D3 chose the arrangement, and but for magnetic metals and some other magnets set the film's thinning and inner displacements and each slab's far face, which DFT holds as they are. r²SCAN+rVV10 in our DFT code (PAW, 480 eV, dipole correction) relaxed up to 6 Å on each side of the interface, and the same atoms of each slab alone, for up to three pairs of endings. The values are those of the pair with the highest work of separation less the cost of its two cuts, which is the potential's less what the bare slabs gain in DFT. Band edges are those of the unstrained bulk crystals in HSE06, plus any spin–orbit shift from r²SCAN in VASP, lined up by the atoms' potentials in each slab's middle, and followed to the interface along any field there.", "check_against_measurements": {"summary": "The valence offsets were compared with published measurements on 103 pairs, whatever face was measured, and the conduction offsets on 40, many of them derived from measured gaps. They were 0.91 and 0.93 eV off (root mean square). Half of the valence offsets were within 0.38 eV, but 19 missed by over 1 eV, and the worst by 3.9 eV. Sorted afterwards, those with a face that is said to be made neutral by a partly filled plane, or with a warning of a field, did no better than predicting no change, and those with a gap of over 6 eV were about 1.2 eV off. The work and the dipole are unchecked. About a fifth of the library was added after this comparison: most of its magnets, ordered alloys and semimetals, every crystal of over 24 atoms, and those with Pr, Nd or a noble gas.", "properties": {"valence offset": {"bar": "missed, with a mean error in a change of 0.92 eV, against a bar of 0.35 and 1.76 for predicting no change", "least_change_taken_as_resolved": "0.95 eV"}, "conduction offset": {"bar": "missed, with a mean error in a change of 0.70 eV, against a bar of 0.35 and 1.42 for predicting no change", "least_change_taken_as_resolved": "0.95 eV"}}}, "known_limit": "Where our DFT code holds a lanthanide's 4f shell in the core, it uses pslibrary's PAW files with an added f projector. That projector was set by agreement with VASP, so a repeat in VASP isn't wholly independent.", "warnings": ["The 4f electrons of Dy are held in the core, as for a trivalent atom, by pslibrary's PAW files with an added f projector that was set by agreement with VASP.", "Only those faces of Dy₂O₃ that have small cells were tried, so it may have one of lower energy.", "Nothing tests how far the two crystals would react in time, or whether this interface could be grown. Other faces, endings or oxygen contents can give very different values."], "caution": "Some of these results are doubtful; see the notes after them.", "substrate": {"formula": "LaYO3", "space_group": "Pnma", "lattice_lengths_A": [6.075, 8.487, 5.868], "face": "(100)", "cells_in_the_ending": 1, "outer_planes_before_relaxing": "O₂, LaO at 0.8 Å, Y₂ at 1.2 Å, LaO at 1.5 Å", "on_the_relaxed_bare_face": "each element's outermost atom lies at a depth of 0.0 Å for O, 0.6 Å for La and 0.8 Å for Y", "hse06_gap_eV": 6.36, "r2scan_rvv10_gap_without_spin_orbit_coupling_eV": 4.99, "spin_orbit_coupling_included": true, "bare_ionisation_energy_eV": 6.53, "bare_electron_affinity_eV": 0.17}, "film": {"formula": "Dy2O3", "space_group": "Ia-3", "lattice_lengths_A": [10.57, 10.57, 10.57], "face": "(110)", "cells_in_the_ending": 1, "outer_planes_before_relaxing": "DyO₃, Dy₃O₂ at 0.4 Å, O at 0.6 Å, Dy₃O₃ at 2.1 Å", "on_the_relaxed_bare_face": "each element's outermost atom lies at a depth of 0.0 Å for O and 0.2 Å for Dy", "note": "The lattice lengths are the unstrained crystal's, and the bare levels the strained film's.", "hse06_gap_eV": 5.49, "r2scan_rvv10_gap_without_spin_orbit_coupling_eV": 4.43, "spin_orbit_coupling_included": true, "bare_ionisation_energy_eV": 6.05, "bare_electron_affinity_eV": 0.56}, "fit": "2 cells of Dy₂O₃(110) on 3 of LaYO₃(100), with [001] along [01-1], in 149.4 Å² and 380 atoms; the film is strained by −1.7% and −3.9% in the plane and +2.6% along its normal", "values": {"valence_offset_eV": 0.13, "conduction_offset_eV": -0.74, "work_of_separation_J_per_m2": 1.57, "shortest_distance_across_A": 2.17, "interface_dipole_eV": -0.35, "alignment": "between types I and II, as the two valence edges are nearly level"}, "standard_errors": {}, "definitions": {"valence_offset_eV": "The film's valence edge less the substrate's.", "conduction_offset_eV": "The film's conduction edge less the substrate's.", "work_of_separation_J_per_m2": "The energy to part the interface into two relaxed slabs, with the film still strained.", "shortest_distance_across_A": "The shortest distance between an atom of the substrate and one of the film.", "interface_dipole_eV": "How far joining raises the film's levels against the substrate's, from where a common vacuum level puts them."}, "search": ["the learned potential PET-MAD, with D3's dispersion, relaxed 32 placings of 2 pairs of endings, and has a work of separation of 1.61 J/m² for this one", "LaYO₃ ends, before relaxing and in one cell of its face, in O₂, LaO at 0.8 Å, Y₂ at 1.2 Å, LaO at 1.5 Å", "Dy₂O₃ ends, before relaxing and in one cell of its face, in DyO₃, Dy₃O₂ at 0.4 Å, O at 0.6 Å, Dy₃O₃ at 2.1 Å", "the potential has no spin, and was given Y in place of Dy"], "other_endings": ["in the same DFT with Dy₂O₃ ending in Dy₃O₃, DyO₃ at 0.4 Å, DyO₃ at 1.9 Å, Dy₃O₂ at 2.2 Å, which ranks 0.12 J/m² behind: valence offset +0.14 eV, conduction offset −0.72 eV, dipole −0.55 eV and work of separation 1.45 J/m², with a bare ionisation energy of 5.84 eV for Dy₂O₃ and Dy–O nearest across (its joined cell's furthest atom, of O, moved 1.74 Å; less sure, for a rearranged joined cell)"], "bonding": "shortest distance across 2.17 Å (Dy–O, the film's atom first); contacts within 1.17 times their covalent radii and 0.7 Å of both atoms' shortest: Dy–O 7.4 per nm² at 2.17–2.56 Å, O–Y 3.3 per nm² at 2.24–2.61 Å, O–La 3.3 per nm² at 2.39–2.58 Å", "structure": {"cell_A": [[5.868, 8.487, 0.0], [-11.735, 8.487, 0.0], [0.0, 0.0, 50.4]], "symbols": "O O O La Y Y La O O O O O O La Y Y La O O O O O O La Y Y La O O O O O O La Y Y La O O O O O O La Y Y La O O O O O O La Y Y La O O O O O O La Y Y La O O O O O O La Y Y La O O O O O O La Y Y La O O O O O O La Y Y La O O O O O O La Y Y La O O O O O O La Y Y La O O O O O O La Y Y La O O O O O O La Y Y La O O O O O O La Y Y La O O O O O O La Y Y La O O O O O O La Y Y La O O O O O O La Y Y La O O O Dy O O O Dy Dy O O O Dy O Dy O O Dy Dy O O Dy O Dy O O O Dy Dy O O O Dy O Dy O O Dy Dy O O Dy O Dy O O O Dy Dy O O O Dy O Dy O O Dy Dy O O Dy O Dy O O O Dy Dy O O O Dy O Dy O O Dy Dy O O Dy O Dy O O O Dy Dy O O O Dy O Dy O O Dy Dy O O Dy O Dy O O O Dy Dy O O O Dy O Dy O O Dy Dy O O Dy O Dy O O O Dy Dy O O O Dy O Dy O O Dy Dy O O Dy O Dy O O O Dy Dy O O O Dy O Dy O O Dy Dy O O Dy O Dy O O O Dy Dy O O O Dy O Dy O O Dy Dy O O Dy O Dy O O O Dy Dy O O O Dy O Dy O O Dy Dy O O Dy O", "substrate_atoms": 180, "positions_from_the_learned_potential_A": [[-0.75, 12.59, 7.14], [-0.75, 8.62, 7.14], [-3.59, 10.61, 7.6], [-5.92, 14.85, 7.79], [-2.77, 8.58, 8.0], [-2.77, 12.63, 8.0], [0.06, 10.61, 8.09], [-8.16, 6.36, 8.21], [-4.6, 13.36, 9.16], [-10.47, 7.86, 9.16], [-1.86, 12.18, 9.87], [-1.86, 9.03, 9.87], [-5.1, 10.61, 10.55], [-3.07, 14.85, 10.63], [-5.84, 8.5, 10.95], [-5.84, 12.72, 10.95], [-2.85, 10.61, 11.31], [-6.59, 6.37, 11.25], [-4.06, 13.32, 12.15], [-9.93, 7.9, 12.15], [-1.13, 12.14, 12.84], [-1.13, 9.07, 12.84], [-3.7, 10.61, 13.65], [-5.77, 14.85, 13.71], [-2.93, 8.49, 14.01], [-2.93, 12.73, 14.01], [-0.09, 10.61, 14.32], [-8.04, 6.37, 14.38], [-4.74, 13.32, 15.19], [-10.61, 7.9, 15.19], [-1.81, 12.14, 15.87], [-1.81, 9.07, 15.87], [-5.1, 10.61, 16.69], [-3.03, 14.85, 16.75], [-5.87, 8.49, 17.05], [-5.87, 12.73, 17.05], [-2.84, 10.61, 17.35], [-6.63, 6.37, 17.41], [-4.06, 13.32, 18.23], [-9.93, 7.9, 18.23], [-1.13, 12.14, 18.91], [-1.13, 9.07, 18.91], [-3.65, 10.58, 19.79], [-5.8, 14.8, 19.78], [-2.89, 8.46, 20.22], [-2.94, 12.71, 20.09], [-0.11, 10.59, 20.42], [-8.06, 6.35, 20.3], [-4.72, 13.31, 21.43], [-10.73, 7.94, 21.11], [-1.82, 12.08, 21.89], [-1.78, 9.03, 22.21], [-5.36, 10.47, 23.58], [-3.24, 15.02, 22.56], [-5.73, 8.19, 23.09], [-6.0, 12.89, 23.4], [-2.86, 10.72, 23.51], [-6.98, 6.4, 23.53], [-4.06, 13.85, 24.41], [-9.92, 8.27, 23.84], [-6.62, 12.59, 7.14], [-6.62, 8.62, 7.14], [-9.45, 10.61, 7.6], [-0.05, 6.36, 7.79], [-8.63, 8.58, 8.0], [-8.63, 12.63, 8.0], [-5.81, 10.61, 8.09], [3.57, 6.36, 8.21], [1.27, 4.88, 9.16], [1.27, 7.86, 9.16], [-7.73, 12.18, 9.87], [-7.73, 9.03, 9.87], [0.77, 2.12, 10.55], [2.8, 6.37, 10.63], [-11.71, 8.5, 10.95], [0.03, 4.23, 10.95], [-8.71, 10.61, 11.31], [-6.59, 14.85, 11.25], [1.81, 4.83, 12.15], [1.81, 7.9, 12.15], [-6.99, 12.14, 12.84], [-6.99, 9.07, 12.84], [-9.56, 10.61, 13.65], [0.09, 6.37, 13.71], [-8.8, 8.49, 14.01], [2.93, 4.24, 14.01], [-5.96, 10.61, 14.32], [3.7, 6.37, 14.38], [1.13, 4.83, 15.19], [1.13, 7.9, 15.19], [-7.68, 12.14, 15.87], [-7.68, 9.07, 15.87], [0.76, 2.12, 16.69], [2.84, 6.37, 16.75], [0.0, 0.0, 17.05], [0.0, 4.24, 17.05], [-8.71, 10.61, 17.35], [-6.63, 14.85, 17.41], [1.81, 4.83, 18.23], [1.81, 7.9, 18.23], [-6.99, 12.14, 18.91], [-6.99, 9.07, 18.91], [-9.48, 10.61, 19.68], [0.14, 6.38, 19.82], [-8.8, 8.49, 20.01], [-8.73, 12.7, 20.13], [-5.97, 10.55, 20.44], [3.69, 6.4, 20.53], [1.22, 4.84, 21.28], [1.01, 8.03, 21.23], [-7.35, 11.93, 21.77], [-7.58, 8.88, 21.91], [0.87, 2.1, 22.51], [2.81, 6.31, 22.84], [-0.18, 0.19, 22.95], [0.38, 4.06, 23.2], [-8.67, 10.32, 23.34], [-6.62, 15.05, 23.55], [2.87, 4.25, 23.85], [2.33, 8.36, 23.79], [-0.75, 4.11, 7.14], [5.12, 8.62, 7.14], [2.28, 10.61, 7.6], [-5.92, 6.36, 7.79], [3.1, 8.58, 8.0], [-2.77, 4.14, 8.0], [0.06, 2.12, 8.09], [-2.29, 6.36, 8.21], [-4.6, 4.88, 9.16], [-4.6, 7.86, 9.16], [-1.86, 3.69, 9.87], [4.01, 9.03, 9.87], [0.77, 10.61, 10.55], [-3.07, 6.37, 10.63], [0.03, 8.5, 10.95], [-5.84, 4.23, 10.95], [-2.85, 2.12, 11.31], [-0.72, 6.37, 11.25], [-4.06, 4.83, 12.15], [-4.06, 7.9, 12.15], [-1.13, 3.66, 12.84], [4.74, 9.07, 12.84], [2.17, 10.61, 13.65], [-5.77, 6.37, 13.71], [2.93, 8.49, 14.01], [-2.93, 4.24, 14.01], [-0.09, 2.12, 14.32], [-2.17, 6.37, 14.38], [-4.74, 4.83, 15.19], [-4.74, 7.9, 15.19], [-1.81, 3.66, 15.87], [4.06, 9.07, 15.87], [0.76, 10.61, 16.69], [-3.03, 6.37, 16.75], [0.0, 8.49, 17.05], [0.0, 12.73, 17.05], [-2.84, 2.12, 17.35], [-0.76, 6.37, 17.41], [-4.06, 4.83, 18.23], [-4.06, 7.9, 18.23], [-1.13, 3.66, 18.91], [4.74, 9.07, 18.91], [2.16, 10.68, 19.73], [-5.79, 6.41, 19.72], [2.92, 8.55, 20.12], [-2.94, 4.3, 20.11], [-0.05, 2.13, 20.27], [-2.11, 6.36, 20.56], [-4.76, 4.92, 21.27], [-4.9, 8.14, 21.13], [-1.71, 3.91, 22.26], [4.1, 9.49, 21.73], [0.59, 10.65, 22.72], [-2.61, 5.92, 23.19], [0.15, 8.5, 23.28], [-6.02, 4.42, 23.05], [-3.14, 2.31, 23.43], [0.05, 6.26, 23.61], [-4.11, 4.34, 24.16], [-3.81, 7.72, 24.05], [3.5, 6.68, 43.23], [-9.58, 10.84, 43.26], [-3.12, 13.44, 43.21], [-7.53, 13.13, 43.23], [-5.35, 13.46, 43.02], [0.42, 9.14, 42.95], [-5.03, 11.36, 42.81], [-6.21, 15.59, 42.91], [2.48, 8.59, 43.04], [-2.83, 11.27, 42.78], [-0.39, 7.82, 41.5], [-8.61, 12.22, 41.58], [2.55, 6.01, 41.41], [-0.42, 1.18, 41.27], [3.26, 9.93, 41.29], [-2.63, 14.2, 41.2], [-7.77, 10.21, 41.15], [-4.86, 13.93, 40.93], [-5.46, 16.17, 40.91], [-1.97, 12.09, 40.9], [0.49, 8.75, 39.51], [-4.94, 11.22, 39.45], [-7.89, 12.77, 39.45], [2.74, 8.64, 39.38], [3.03, 6.44, 39.25], [-2.8, 10.75, 39.28], [-6.57, 15.36, 39.14], [0.75, 6.56, 39.1], [-10.45, 8.86, 39.1], [-5.74, 13.22, 39.01], [1.03, 3.51, 37.68], [-5.76, 10.03, 37.62], [0.76, 9.84, 37.59], [-4.58, 14.3, 37.41], [-8.5, 12.05, 37.35], [-5.57, 16.3, 37.35], [-0.69, 1.32, 37.29], [2.77, 5.78, 37.11], [0.49, 5.59, 37.08], [-6.3, 12.11, 37.03], [-2.48, 10.87, 35.7], [-6.55, 15.26, 35.59], [2.78, 9.09, 35.59], [-10.44, 8.74, 35.54], [0.5, 9.17, 35.44], [-5.41, 13.37, 35.43], [0.79, 6.98, 35.33], [-9.13, 11.31, 35.3], [-3.27, 12.87, 35.27], [3.06, 6.89, 35.17], [-6.23, 12.04, 33.84], [-5.7, 16.45, 33.78], [-3.34, 10.21, 33.74], [2.5, 5.39, 33.61], [-2.63, 14.18, 33.52], [3.23, 9.93, 33.52], [-4.83, 14.47, 33.43], [1.01, 9.65, 33.29], [-8.37, 11.9, 33.26], [3.9, 7.82, 33.2], [-5.39, 12.98, 31.87], [0.94, 6.99, 31.77], [-10.81, 8.55, 31.74], [-3.12, 12.89, 31.71], [-2.84, 10.69, 31.59], [3.08, 6.49, 31.61], [-9.5, 11.12, 31.49], [-5.11, 10.78, 31.45], [-7.52, 13.09, 31.45], [0.15, 8.99, 31.33], [4.04, 7.75, 30.05], [-2.83, 14.29, 29.91], [-5.09, 14.07, 29.85], [-7.55, 10.05, 29.68], [-5.52, 16.34, 29.62], [-8.58, 11.99, 29.67], [2.22, 5.52, 29.71], [-3.03, 10.03, 29.43], [3.46, 9.9, 29.39], [-9.19, 7.88, 29.36], [3.41, 6.56, 28.23], [-9.52, 11.07, 27.74], [-3.06, 13.3, 27.7], [-7.54, 13.0, 28.03], [-5.41, 13.36, 27.73], [0.48, 9.19, 27.71], [-4.99, 11.25, 27.83], [-6.2, 15.53, 27.49], [2.53, 8.52, 27.84], [-2.73, 11.17, 27.57], [-0.46, 8.22, 25.81], [-8.57, 12.43, 26.07], [2.54, 6.3, 26.13], [-0.7, 0.65, 25.18], [3.15, 8.58, 25.78], [-2.2, 14.15, 25.72], [-7.88, 10.27, 25.6], [-6.27, 12.59, 25.62], [-5.17, 15.76, 25.48], [-1.36, 12.09, 24.87], [-5.3, 6.68, 43.23], [-0.77, 10.84, 43.26], [-0.18, 4.95, 43.21], [-4.6, 4.64, 43.23], [-2.41, 4.97, 43.02], [-8.38, 9.14, 42.95], [-2.1, 2.87, 42.81], [-3.28, 7.1, 42.91], [-6.32, 8.59, 43.04], [0.11, 2.78, 42.78], [-9.19, 7.82, 41.5], [0.19, 12.22, 41.58], [-6.25, 6.01, 41.41], [-3.35, 9.67, 41.27], [-5.54, 9.93, 41.29], [0.3, 5.71, 41.2], [1.03, 10.21, 41.15], [-1.92, 5.44, 40.93], [-2.52, 7.68, 40.91], [0.97, 3.6, 40.9], [-8.31, 8.75, 39.51], [-2.01, 2.73, 39.45], [-4.96, 4.28, 39.45], [-6.06, 8.64, 39.38], [-5.77, 6.44, 39.25], [0.14, 2.26, 39.28], [-3.64, 6.88, 39.14], [-8.05, 6.56, 39.1], [-1.65, 8.86, 39.1], [-2.8, 4.74, 39.01], [-1.9, 12.0, 37.68], [3.04, 10.03, 37.62], [-8.04, 9.84, 37.59], [-1.65, 5.81, 37.41], [0.3, 12.05, 37.35], [-2.63, 7.81, 37.35], [-3.62, 9.8, 37.29], [-6.03, 5.78, 37.11], [-2.45, 14.08, 37.08], [-3.37, 3.62, 37.03], [0.45, 2.38, 35.7], [-3.61, 6.77, 35.59], [-6.02, 9.09, 35.59], [-1.64, 8.74, 35.54], [-8.3, 9.17, 35.44], [-2.48, 4.88, 35.43], [-8.01, 6.98, 35.33], [-0.33, 11.31, 35.3], [-0.34, 4.38, 35.27], [-5.74, 6.89, 35.17], [-3.3, 3.56, 33.84], [-2.77, 7.97, 33.78], [-0.41, 1.72, 33.74], [-6.3, 5.39, 33.61], [0.3, 5.69, 33.52], [-5.57, 9.93, 33.52], [-1.9, 5.98, 33.43], [-7.79, 9.65, 33.29], [0.43, 11.9, 33.26], [-4.9, 7.82, 33.2], [-2.46, 4.49, 31.87], [-7.87, 6.99, 31.77], [-2.01, 8.55, 31.74], [-0.19, 4.4, 31.71], [0.1, 2.2, 31.59], [-5.72, 6.49, 31.61], [-0.7, 11.12, 31.49], [-2.18, 2.29, 31.45], [-4.59, 4.61, 31.45], [-8.65, 8.99, 31.33], [-4.86, 7.79, 30.05], [0.1, 5.8, 29.96], [-2.15, 5.61, 29.94], [1.27, 10.08, 29.73], [-2.64, 7.81, 29.76], [0.33, 12.07, 29.69], [-6.58, 5.56, 29.62], [-0.1, 1.55, 29.36], [-5.41, 9.84, 29.44], [-0.45, 7.89, 29.26], [-5.43, 6.66, 28.05], [-0.55, 11.09, 27.74], [-0.09, 4.93, 27.86], [-4.45, 4.54, 28.03], [-2.37, 4.97, 27.76], [-8.37, 9.11, 27.61], [-2.04, 2.8, 27.73], [-3.29, 7.17, 27.75], [-6.17, 8.75, 27.47], [0.07, 2.71, 27.26], [-9.16, 7.44, 26.46], [0.64, 12.2, 26.11], [-6.03, 5.81, 26.21], [-3.37, 10.04, 25.81], [-5.69, 10.41, 25.91], [0.27, 5.99, 25.88], [1.75, 10.28, 25.72], [-1.98, 5.77, 25.63], [-2.66, 7.91, 25.88], [0.67, 3.82, 25.41]], "relaxed_positions_A": [[-0.75, 12.59, 7.14], [-0.75, 8.62, 7.14], [-3.59, 10.61, 7.6], [-5.92, 14.85, 7.79], [-2.77, 8.58, 8.0], [-2.77, 12.63, 8.0], [0.06, 10.61, 8.09], [-8.16, 6.36, 8.21], [-4.6, 13.36, 9.16], [-10.47, 7.86, 9.16], [-1.86, 12.18, 9.87], [-1.86, 9.03, 9.87], [-5.1, 10.61, 10.55], [-3.07, 14.85, 10.63], [-5.84, 8.5, 10.95], [-5.84, 12.72, 10.95], [-2.85, 10.61, 11.31], [-6.59, 6.37, 11.25], [-4.06, 13.32, 12.15], [-9.93, 7.9, 12.15], [-1.13, 12.14, 12.84], [-1.13, 9.07, 12.84], [-3.7, 10.61, 13.65], [-5.77, 14.85, 13.71], [-2.93, 8.49, 14.01], [-2.93, 12.73, 14.01], [-0.09, 10.61, 14.32], [-8.04, 6.37, 14.38], [-4.74, 13.32, 15.19], [-10.61, 7.9, 15.19], [-1.81, 12.14, 15.87], [-1.81, 9.07, 15.87], [-5.1, 10.61, 16.69], [-3.03, 14.85, 16.75], [-5.87, 8.49, 17.05], [-5.87, 12.73, 17.05], [-2.84, 10.61, 17.35], [-6.63, 6.37, 17.41], [-4.06, 13.32, 18.23], [-9.93, 7.9, 18.23], [-1.13, 12.14, 18.91], [-1.13, 9.07, 18.91], [-3.64, 10.58, 19.82], [-5.8, 14.8, 19.77], [-2.89, 8.45, 20.22], [-2.94, 12.7, 20.08], [-0.12, 10.58, 20.42], [-8.06, 6.35, 20.3], [-4.72, 13.3, 21.43], [-10.72, 7.95, 21.12], [-1.85, 12.11, 21.91], [-1.77, 9.03, 22.19], [-5.36, 10.48, 23.58], [-3.23, 15.02, 22.56], [-5.73, 8.19, 23.1], [-6.0, 12.9, 23.4], [-2.85, 10.69, 23.51], [-6.97, 6.39, 23.54], [-4.09, 13.87, 24.44], [-9.91, 8.28, 23.85], [-6.62, 12.59, 7.14], [-6.62, 8.62, 7.14], [-9.45, 10.61, 7.6], [-0.05, 6.36, 7.79], [-8.63, 8.58, 8.0], [-8.63, 12.63, 8.0], [-5.81, 10.61, 8.09], [3.57, 6.36, 8.21], [1.27, 4.88, 9.16], [1.27, 7.86, 9.16], [-7.73, 12.18, 9.87], [-7.73, 9.03, 9.87], [0.77, 2.12, 10.55], [2.8, 6.37, 10.63], [-11.71, 8.5, 10.95], [0.03, 4.23, 10.95], [-8.71, 10.61, 11.31], [-6.59, 14.85, 11.25], [1.81, 4.83, 12.15], [1.81, 7.9, 12.15], [-6.99, 12.14, 12.84], [-6.99, 9.07, 12.84], [-9.56, 10.61, 13.65], [0.09, 6.37, 13.71], [-8.8, 8.49, 14.01], [2.93, 4.24, 14.01], [-5.96, 10.61, 14.32], [3.7, 6.37, 14.38], [1.13, 4.83, 15.19], [1.13, 7.9, 15.19], [-7.68, 12.14, 15.87], [-7.68, 9.07, 15.87], [0.76, 2.12, 16.69], [2.84, 6.37, 16.75], [0.0, 0.0, 17.05], [0.0, 4.24, 17.05], [-8.71, 10.61, 17.35], [-6.63, 14.85, 17.41], [1.81, 4.83, 18.23], [1.81, 7.9, 18.23], [-6.99, 12.14, 18.91], [-6.99, 9.07, 18.91], [-9.47, 10.61, 19.7], [0.14, 6.37, 19.81], [-8.79, 8.49, 20.02], [-8.72, 12.7, 20.13], [-5.97, 10.56, 20.45], [3.7, 6.41, 20.53], [1.21, 4.83, 21.28], [1.03, 8.02, 21.24], [-7.34, 11.95, 21.77], [-7.56, 8.88, 21.9], [0.87, 2.11, 22.52], [2.82, 6.33, 22.82], [-0.16, 0.2, 22.95], [0.39, 4.07, 23.22], [-8.67, 10.33, 23.34], [-6.62, 15.05, 23.57], [2.85, 4.26, 23.85], [2.31, 8.35, 23.81], [-0.75, 4.11, 7.14], [5.12, 8.62, 7.14], [2.28, 10.61, 7.6], [-5.92, 6.36, 7.79], [3.1, 8.58, 8.0], [-2.77, 4.14, 8.0], [0.06, 2.12, 8.09], [-2.29, 6.36, 8.21], [-4.6, 4.88, 9.16], [-4.6, 7.86, 9.16], [-1.86, 3.69, 9.87], [4.01, 9.03, 9.87], [0.77, 10.61, 10.55], [-3.07, 6.37, 10.63], [0.03, 8.5, 10.95], [-5.84, 4.23, 10.95], [-2.85, 2.12, 11.31], [-0.72, 6.37, 11.25], [-4.06, 4.83, 12.15], [-4.06, 7.9, 12.15], [-1.13, 3.66, 12.84], [4.74, 9.07, 12.84], [2.17, 10.61, 13.65], [-5.77, 6.37, 13.71], [2.93, 8.49, 14.01], [-2.93, 4.24, 14.01], [-0.09, 2.12, 14.32], [-2.17, 6.37, 14.38], [-4.74, 4.83, 15.19], [-4.74, 7.9, 15.19], [-1.81, 3.66, 15.87], [4.06, 9.07, 15.87], [0.76, 10.61, 16.69], [-3.03, 6.37, 16.75], [0.0, 8.49, 17.05], [0.0, 12.73, 17.05], [-2.84, 2.12, 17.35], [-0.76, 6.37, 17.41], [-4.06, 4.83, 18.23], [-4.06, 7.9, 18.23], [-1.13, 3.66, 18.91], [4.74, 9.07, 18.91], [2.16, 10.68, 19.75], [-5.78, 6.41, 19.72], [2.93, 8.55, 20.12], [-2.93, 4.29, 20.11], [-0.04, 2.14, 20.28], [-2.12, 6.36, 20.56], [-4.76, 4.9, 21.28], [-4.88, 8.13, 21.15], [-1.7, 3.91, 22.26], [4.1, 9.47, 21.74], [0.57, 10.65, 22.74], [-2.62, 5.92, 23.17], [0.15, 8.5, 23.29], [-6.03, 4.42, 23.06], [-3.15, 2.3, 23.42], [0.05, 6.26, 23.62], [-4.11, 4.34, 24.17], [-3.8, 7.74, 24.04], [3.5, 6.68, 43.21], [-9.58, 10.84, 43.24], [-3.12, 13.44, 43.19], [-7.53, 13.13, 43.21], [-5.35, 13.46, 43.0], [0.42, 9.14, 42.93], [-5.03, 11.36, 42.79], [-6.22, 15.59, 42.88], [2.48, 8.59, 43.02], [-2.83, 11.27, 42.76], [-0.39, 7.82, 41.48], [-8.62, 12.21, 41.56], [2.55, 6.01, 41.39], [-0.42, 1.18, 41.25], [3.26, 9.93, 41.27], [-2.63, 14.2, 41.18], [-7.78, 10.21, 41.13], [-4.86, 13.93, 40.91], [-5.46, 16.17, 40.89], [-1.97, 12.09, 40.88], [0.48, 8.75, 39.49], [-4.94, 11.22, 39.42], [-7.9, 12.77, 39.43], [2.74, 8.64, 39.36], [3.03, 6.44, 39.23], [-2.8, 10.75, 39.26], [-6.58, 15.36, 39.12], [0.75, 6.56, 39.08], [-10.46, 8.86, 39.08], [-5.74, 13.22, 38.99], [1.03, 3.51, 37.66], [-5.76, 10.03, 37.6], [0.76, 9.84, 37.57], [-4.58, 14.3, 37.39], [-8.51, 12.05, 37.33], [-5.57, 16.3, 37.33], [-0.69, 1.32, 37.27], [2.77, 5.78, 37.09], [0.49, 5.59, 37.06], [-6.3, 12.11, 37.0], [-2.49, 10.87, 35.68], [-6.55, 15.26, 35.57], [2.78, 9.09, 35.57], [-10.44, 8.74, 35.52], [0.5, 9.17, 35.42], [-5.41, 13.37, 35.41], [0.78, 6.98, 35.31], [-9.13, 11.31, 35.27], [-3.27, 12.87, 35.24], [3.06, 6.89, 35.15], [-6.23, 12.04, 33.82], [-5.7, 16.45, 33.76], [-3.35, 10.21, 33.72], [2.5, 5.39, 33.59], [-2.64, 14.18, 33.5], [3.23, 9.93, 33.5], [-4.83, 14.47, 33.41], [1.01, 9.65, 33.27], [-8.37, 11.9, 33.24], [3.9, 7.82, 33.17], [-5.39, 12.98, 31.85], [0.93, 6.99, 31.75], [-10.81, 8.55, 31.72], [-3.12, 12.89, 31.68], [-2.84, 10.69, 31.57], [3.08, 6.49, 31.58], [-9.5, 11.12, 31.47], [-5.12, 10.78, 31.43], [-7.52, 13.09, 31.43], [0.15, 8.99, 31.31], [4.04, 7.76, 30.04], [-2.83, 14.29, 29.89], [-5.1, 14.07, 29.84], [-7.55, 10.04, 29.66], [-5.52, 16.34, 29.6], [-8.58, 11.99, 29.65], [2.22, 5.52, 29.7], [-3.03, 10.03, 29.41], [3.46, 9.89, 29.38], [-9.19, 7.88, 29.35], [3.42, 6.55, 28.23], [-9.51, 11.08, 27.74], [-3.05, 13.3, 27.71], [-7.52, 13.0, 28.02], [-5.4, 13.37, 27.7], [0.49, 9.2, 27.69], [-4.98, 11.26, 27.82], [-6.21, 15.55, 27.49], [2.53, 8.51, 27.85], [-2.73, 11.17, 27.55], [-0.47, 8.21, 25.82], [-8.58, 12.44, 26.07], [2.53, 6.3, 26.15], [-0.69, 0.67, 25.18], [3.16, 8.58, 25.79], [-2.21, 14.15, 25.72], [-7.89, 10.28, 25.6], [-6.28, 12.59, 25.62], [-5.18, 15.76, 25.47], [-1.37, 12.09, 24.9], [-5.3, 6.68, 43.21], [-0.78, 10.84, 43.24], [-0.19, 4.95, 43.19], [-4.6, 4.64, 43.21], [-2.42, 4.97, 43.0], [-8.38, 9.14, 42.93], [-2.1, 2.87, 42.79], [-3.28, 7.1, 42.88], [-6.32, 8.59, 43.02], [0.11, 2.78, 42.76], [-9.19, 7.82, 41.48], [0.18, 12.21, 41.56], [-6.25, 6.01, 41.39], [-3.35, 9.67, 41.25], [-5.54, 9.93, 41.27], [0.3, 5.71, 41.18], [1.03, 10.21, 41.13], [-1.93, 5.44, 40.91], [-2.52, 7.68, 40.89], [0.97, 3.6, 40.88], [-8.32, 8.75, 39.49], [-2.01, 2.73, 39.42], [-4.96, 4.28, 39.43], [-6.06, 8.64, 39.36], [-5.78, 6.44, 39.23], [0.13, 2.26, 39.26], [-3.64, 6.88, 39.12], [-8.06, 6.56, 39.08], [-1.65, 8.86, 39.08], [-2.8, 4.74, 38.99], [-1.9, 12.0, 37.66], [3.04, 10.03, 37.6], [-8.04, 9.84, 37.57], [-1.65, 5.81, 37.39], [0.3, 12.05, 37.33], [-2.63, 7.81, 37.33], [-3.62, 9.8, 37.27], [-6.03, 5.78, 37.09], [-2.45, 14.08, 37.06], [-3.37, 3.62, 37.0], [0.45, 2.38, 35.68], [-3.61, 6.77, 35.57], [-6.02, 9.09, 35.57], [-1.64, 8.74, 35.52], [-8.3, 9.17, 35.42], [-2.48, 4.88, 35.41], [-8.02, 6.98, 35.31], [-0.33, 11.31, 35.27], [-0.34, 4.38, 35.24], [-5.74, 6.89, 35.15], [-3.3, 3.56, 33.82], [-2.77, 7.97, 33.76], [-0.41, 1.72, 33.72], [-6.31, 5.39, 33.59], [0.3, 5.69, 33.5], [-5.57, 9.93, 33.5], [-1.9, 5.98, 33.41], [-7.79, 9.65, 33.27], [0.43, 11.9, 33.24], [-4.91, 7.82, 33.17], [-2.46, 4.49, 31.85], [-7.87, 6.99, 31.75], [-2.01, 8.55, 31.72], [-0.19, 4.4, 31.68], [0.09, 2.2, 31.57], [-5.73, 6.49, 31.58], [-0.7, 11.12, 31.47], [-2.18, 2.29, 31.43], [-4.59, 4.61, 31.43], [-8.66, 8.99, 31.31], [-4.86, 7.8, 30.04], [0.1, 5.8, 29.94], [-2.16, 5.61, 29.92], [1.27, 10.08, 29.72], [-2.64, 7.8, 29.74], [0.32, 12.07, 29.67], [-6.57, 5.57, 29.61], [-0.1, 1.55, 29.36], [-5.41, 9.84, 29.41], [-0.45, 7.88, 29.24], [-5.44, 6.66, 28.04], [-0.55, 11.1, 27.75], [-0.1, 4.91, 27.86], [-4.46, 4.55, 28.02], [-2.38, 4.97, 27.74], [-8.37, 9.12, 27.6], [-2.05, 2.8, 27.72], [-3.3, 7.16, 27.74], [-6.18, 8.75, 27.46], [0.07, 2.72, 27.25], [-9.17, 7.43, 26.48], [0.62, 12.2, 26.1], [-6.03, 5.82, 26.19], [-3.39, 10.03, 25.82], [-5.69, 10.43, 25.91], [0.26, 5.99, 25.89], [1.74, 10.26, 25.75], [-1.98, 5.78, 25.64], [-2.66, 7.9, 25.88], [0.68, 3.83, 25.42]], "largest_force_eV_per_A": 0.012}, "notes_on_the_results": {"warnings": ["The joined cell has rearranged, moving an atom of O in LaYO₃ by 1.3 Å and an atom of O in Dy₂O₃ by 1.9 Å, and another search could end elsewhere."]}, "run_times": ["structure search with the learned potential PET-MAD and D3 (380 atoms): 1,283 s on 16 vCPUs (AMD EPYC).", "r²SCAN+rVV10 potentials and edges of a bulk crystal in our DFT code, 2 runs (20 to 40 atoms): 8 to 9 s each on 16 vCPUs (AMD EPYC).", "HSE06 band edges of a bulk crystal in our DFT code (20 atoms): 29 s on 60 vCPUs (AMD EPYC).", "HSE06 band edges of a bulk crystal in our DFT code (40 atoms): 116 s on 60 vCPUs (AMD EPYC).", "r²SCAN+rVV10 relaxation of a slab in our DFT code, 5 runs (180 to 380 atoms): 243 to 2,701 s each on 16 vCPUs (AMD EPYC, Intel Xeon).", "r²SCAN+rVV10 single point of a slab in our DFT code, 5 runs (180 to 380 atoms): 133 to 715 s each on 16 vCPUs (AMD EPYC, Intel Xeon)."]}